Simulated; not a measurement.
{"property": "nucleation of a metal on a surface: a small cluster, flat against heaped", "metal": "Sb", "atoms": 4, "substrate": "bare β-Mo₂N(001)", "series": ["Sb clusters on bare β-Mo₂N(001), by the number of atoms", "Clusters of 4 atoms on bare β-Mo₂N(001), by the metal", "Clusters of 4 Sb atoms, by the substrate"], "slab": "The slab was cut from the bulk crystal, with 4 atomic layers. The lowest 2 are held at the bulk's places. Its cell has 96 atoms. In r²SCAN+rVV10 this slab is slightly lower with weak magnetic moments, which may be an artefact of the functional.", "method": "Plane-wave PAW DFT, with a dipole correction, a 3×3 k-mesh and 0.15 eV of Gaussian smearing, from which the energies are extrapolated to none. PBEsol (cutoff 510 eV) chose the structures. r²SCAN+rVV10 (510 eV) and RPBE (510 eV) relaxed those again wherever they give a value, with no wider search. All are on r²SCAN+rVV10's lattice. In the DFT code each final energy had a search for lower electronic states with collinear spins, which doesn't try every magnetic order. There is no spin–orbit, zero-point or thermal term, and no vibrations were calculated. The free atom is in each method's lowest state, which needn't be the real atom's.", "search": "The learned potentials PET-MAD-S v1.6.0 and PET-OMat-S v1.0.0 (with D3) and a third one relaxed 450 random, grown and altered starts, and any that split or came within 4.3 Å of its periodic image was dropped. PBEsol at 450 eV on a 2×2 k-mesh shifted off Γ began to relax 9 of their low structures, and went on with 6, of which 2 had the full settings. A potential also chose some of the relaxations' steps, but every structure here ends on DFT's own forces (at most 0.06 eV/Å, or 0.08 in the other relaxed methods).", "definitions": "A cluster is heaped if an atom sits on top of others, or stands over 1.2 Å above one and clearly further from the slab, so an upright one counts. Any other is called flat, and can be tilted, puckered or even three-dimensional. Either may be a saddle. One under which a bond of the slab has parted counts apart, as reacted. Reactions, alloying and defects weren't searched for. But for their difference, the energies are of the lower of flat and heaped, and a positive binding is a gain.", "known_errors": "This method missed our own marks against measurements. In r²SCAN+rVV10, dimers' binding on metals had a median error of 47% (0.09 eV; always guessing the measured median gives 34%), too strong in 6 of 14, with the right sign in 10 of 11 changes over 0.1 eV. Lone atoms' binding, nearly all on metals, had a median error of 26% (0.53 eV; always guessing the measured median gives 15%), too strong in 21 of 26, with the right sign in 48 of 62 changes over 0.1 eV. Whether the flat cluster of six is the lower gave the observed wetting in 50 of 59 pairs, and wrongly said 'wets' in 9 and 'does not wet' in 0, while guessing that metals alone are wetted gets 50. No nitride, silica or passivated face was among these. A search of twice the effort from another seed, on 25 random pairs of this sort, ended over 0.1 eV lower for 8 of 129 structures and as much higher for 1 (by at most 1.2 eV, or 11% of that one's binding against free atoms). It found 6 forms that the first hadn't, and missed 3. With a denser mesh (and a metal one layer thicker) or a wider sheet, the binding per atom of 12 clusters of four against free atoms moved by at most 0.09 eV (2%). Heaped less flat moved by at most 0.11 eV (10% of its mean size), but for one case whose new search missed the lowest heap, by 2.0 eV.", "doubts": ["Some of these results are doubtful; see the notes after them."], "energies_eV": {"heaped less flat, for the whole cluster (positive if flat is lower)": {"PBEsol": 2.87}, "binding per atom, against lone adatoms": {"PBEsol": -0.53}, "binding of the last atom, against a lone adatom": {"PBEsol": -0.29}, "binding per atom, against free atoms": {"PBEsol": 4.39}, "binding against two clusters, of 2 and 2 atoms": {"PBEsol": 1.3}}, "changes_of_form": ["In r²SCAN+rVV10 the flat cluster fell apart.", "In RPBE the flat cluster fell apart."], "structures_in_PBEsol": {"surface_cell_ang": [[12.01, 0.0], [0.0, 12.01]], "flat": {"shape": "planar", "raised_atoms": 0, "distances_between_neighbours_ang": [2.8, 3.23, 3.54], "each_atom's_nearest_in_the_slab_ang": ["N 2.61, Mo 2.93", "Mo 2.81, Mo 2.82, Mo 2.85, Mo 2.89", "Mo 2.83, Mo 2.83, Mo 2.84, Mo 2.94", "Mo 2.78, Mo 2.78, Mo 2.97, Mo 3.11"], "heights_over_the_clean_slab's_highest_atom_but_H_ang": [2.15, 1.65, 1.68, 1.74], "largest_move_of_a_slab_atom_but_H_ang": 0.39, "bader_charge_e": -0.68, "atoms'_Hirshfeld_moments_muB": [0.0, 0.0, 0.0, 0.0], "moment_of_the_cell_muB": 0.0, "work_function_eV": 4.35, "binding_within_the_cluster_lifted_off_and_frozen_eV": 4.49, "binding_of_that_frozen_cluster_to_the_slab_eV": 13.08, "distance_to_its_periodic_image_ang": 5.8, "atoms_from_its_middle_ang": ["Sb 0.89 0.32 0.35", "Sb 0.65 -3.17 -0.16", "Sb -2.26 -0.23 -0.13", "Sb 0.72 3.08 -0.07"], "nearest_slab_atoms_ang": ["N 0.65 -0.26 -2.19", "Mo 2.11 4.28 -2.15", "Mo -0.85 4.20 -2.07", "Mo 2.14 -4.61 -2.06", "Mo -1.00 -1.88 -2.04", "Mo -0.79 1.23 -2.05", "Mo -3.78 1.22 -2.05", "Mo 2.09 -1.73 -2.15", "Mo -0.78 -4.70 -2.15", "Mo 2.21 1.42 -2.02", "Mo -3.84 -1.67 -2.14", "N 0.66 5.79 -1.94"]}, "heaped": {"shape": "planar", "raised_atoms": 2, "distances_between_neighbours_ang": [2.63, 2.84, 2.84], "each_atom's_nearest_in_the_slab_ang": ["Mo 4.85", "Mo 4.85", "Mo 2.78, Mo 2.80, Mo 2.80, Mo 2.89", "Mo 2.78, Mo 2.80, Mo 2.80, Mo 2.89"], "heights_over_the_clean_slab's_highest_atom_but_H_ang": [4.35, 4.35, 1.6, 1.6], "largest_move_of_a_slab_atom_but_H_ang": 0.18, "bader_charge_e": -0.63, "atoms'_Hirshfeld_moments_muB": [0.0, 0.0, 0.0, 0.0], "moment_of_the_cell_muB": 0.0, "work_function_eV": 4.3, "binding_within_the_cluster_lifted_off_and_frozen_eV": 6.88, "binding_of_that_frozen_cluster_to_the_slab_eV": 7.83, "distance_to_its_periodic_image_ang": 9.6, "atoms_from_its_middle_ang": ["Sb 0.93 0.93 1.38", "Sb -0.93 -0.93 1.38", "Sb -1.43 -1.43 -1.38", "Sb 1.43 1.43 -1.38"], "nearest_slab_atoms_ang": ["Mo 0.00 0.00 -3.29", "Mo 0.07 3.02 -3.24", "Mo -0.07 -3.02 -3.24", "Mo -3.02 -0.07 -3.24", "Mo 3.02 0.07 -3.24", "Mo 2.96 2.96 -3.29", "Mo -2.96 -2.96 -3.29"]}}, "lone_adatom": {"binding_against_the_free_atom_eV": {"PBEsol": 4.93, "r²SCAN+rVV10": 4.72, "RPBE": 3.83}, "in_PBEsol": {"each_atom's_nearest_in_the_slab_ang": ["Mo 2.79, Mo 2.79, Mo 2.83, Mo 2.83"], "heights_over_the_clean_slab's_highest_atom_but_H_ang": [1.61], "largest_move_of_a_slab_atom_but_H_ang": 0.08, "bader_charge_e": -0.35, "atoms'_Hirshfeld_moments_muB": [0.0], "moment_of_the_cell_muB": 0.0, "work_function_eV": 4.17}}, "free_atom's_unpaired_electrons": {"PBEsol": 3.0, "r²SCAN+rVV10": 3.0, "RPBE": 3.0}, "clean_slab_in_PBEsol": {"work_function_eV": 3.91}, "other_runs": "Those of the lone adatom, the clean slab and the other references are in this pair's record of two atoms, and each smaller cluster's in its own.", "notes_on_the_results": {"doubts": ["The clean slab is magnetic in r²SCAN+rVV10, which may be an artefact, and the energies there include whatever of that magnetism the metal quenches."]}, "run_times": ["relaxations with a learned potential, and not DFT, 5 runs (100 atoms): 1 to 21 s each on one shared H100.", "search for a cluster's structures on the learned potential PET-MAD-S v1.6.0 (100 atoms): 472 s on 8 vCPUs (Intel Xeon).", "search for a cluster's structures on the learned potential PET-OMat-S v1.0.0 (100 atoms): 371 s on 8 vCPUs (Intel Xeon).", "PBEsol points of a first look at a cluster, in the DFT code, 4 runs (100 atoms): 89 to 100 s each on 8 vCPUs (AMD EPYC 9755).", "PBEsol points of a first look at a cluster (first steps chosen on PET-MAD-S v1.6.0, corrected to them), in the DFT code, 2 runs (100 atoms): 114 to 239 s each on 8 vCPUs (AMD EPYC 9755, Intel Xeon).", "PBEsol points of a first look at a cluster (first steps chosen on PET-OMat-S v1.0.0, corrected to them), in the DFT code, 3 runs (100 atoms): 99 to 125 s each on 8 vCPUs (AMD EPYC 9755).", "PBEsol points that relax a cluster (first steps chosen on PET-MAD-S v1.6.0, corrected to them), in the DFT code, 2 runs (100 atoms): 330 to 1,416 s each on 8 vCPUs (Intel Xeon).", "PBEsol points that relax a cluster (first steps chosen on PET-OMat-S v1.0.0, corrected to them), in the DFT code, 2 runs (100 atoms): 423 to 578 s each on 8 vCPUs (Intel Xeon).", "PBEsol points that relax a cluster, in the DFT code, 2 runs (100 atoms): 387 to 467 s each on 8 vCPUs (Intel Xeon).", "PBEsol points that relax a cluster, with the search for lower states (first steps chosen on PET-OMat-S v1.0.0, corrected to them), in the DFT code (100 atoms): 285 s on 32 vCPUs (AMD EPYC).", "PBEsol points that relax a cluster, with the search for lower states, in the DFT code (100 atoms): 444 s on 32 vCPUs (AMD EPYC).", "r²SCAN+rVV10 points that relax a cluster, with the search for lower states (first steps chosen on PET-OMat-S v1.0.0, corrected to them), in the DFT code (100 atoms): 910 s on 32 vCPUs (AMD EPYC).", "RPBE points that relax a cluster, with the search for lower states (first steps chosen on PET-OMat-S v1.0.0, corrected to them), in the DFT code (100 atoms): 618 s on 32 vCPUs (AMD EPYC).", "PBEsol single points of a cluster lifted off its slab, with the search for lower states, in the DFT code, 2 runs (4 atoms): 25 to 68 s each on 8 vCPUs (AMD EPYC, Intel Xeon).", "r²SCAN+rVV10 points that relax a cluster, with the search for lower states, in the DFT code (100 atoms): 705 s on 32 vCPUs (AMD EPYC).", "RPBE points that relax a cluster, with the search for lower states, in the DFT code (100 atoms): 350 s on 32 vCPUs (AMD EPYC)."]}